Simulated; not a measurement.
{"property": "local vibrational modes of a defect", "host": "anatase TiO₂", "formula": "TiO2", "defect": "Mg on a site of Ti paired with N on a site of O", "symbol": "Mg_Ti–N_O", "charge": "0", "space_group_of_the_host": "I4_1/amd", "series": ["Local modes of N on a site of O paired with another defect, in anatase TiO₂", "Local modes of Mg_Ti–N_O in anatase TiO₂, by charge", "Local modes of Mg_Ti–N_O(0) across hosts"], "method": "Every value is calculated by DFT, and not measured, in the plane-wave PAW program VASP 6.6.1, and is in the meta-GGA r²SCAN unless it's under another method's name. The cell has 72 sites, on the lattice of r²SCAN in our DFT code, with one mean-value k-point, a cutoff of 500 eV and the PAW files Mg, N_GW_new, O_GW_new and Ti_sv_GW. Each run began with a rough one in PBEsol. The form and spin that it starts from were the lowest at this charge in HSE06, in a search of many sites, shapes and spins in our DFT code, on an earlier build, in which this charge is stable for some Fermi levels. That leaves out states whose carrier spreads into the host's bands. Such a search misses a lower form in about 4% of cases. r²SCAN relaxed that start, and moved the light atom (N#1) by ±0.02 Å along three axes. The other force constants began as the perfect supercell's in r²SCAN, with guessed springs for new bonds. Those that a local mode needs were then calculated, by further moves along it, until at least 95% of it lay along calculated moves. That analysis is by our own code. To compare methods, the screened hybrid HSE06 and the GGAs PBEsol and RPBE were each set to relax the defect in that cell, and to move it there along the highest of those modes, up to three (only the highest of a degenerate set), allowing for a small change in their shape. All keep that one lattice. Each method's own would change its values. There is no dispersion term, spin–orbit coupling, temperature or zero-point expansion of the lattice.", "lab_check": "For modes of heavier atoms, r²SCAN passed a check against 45 measured lines in semiconductors, with none in an oxide. It found no mode for one. Its harmonic values of the rest were 2.0% off on average and 9% at worst, and its changes between defects in one host were 8% off, with the right sign in 269 of the 270 that were over 3%. HSE06 was about 2% off, and PBEsol and RPBE 3 to 4% too low. Over both H and heavier atoms, 45 isotope shifts were 4.6% off. Most of the measured lines were read in abstracts, reviews and tables, and no mode in a gap of the host's bands was among them.", "known_error": "In 95 defects in oxides, nitrides and other crystals with wide gaps, a cell of about twice this size changed local modes by 0.5% on average and 2.6% at most, but for one that relaxed otherwise. A 2×2×2 k-mesh changed those of about 120 defects by 0.2% on average and 3% at most. Harder PAW files at 950 eV changed 115 defects' modes by 0.5% on average and 7% at most. Moving every atom changed three defects' by at most 0.2%. A mode near a band's edge can count as local in one cell and not in another, and one can be missed if it's weakly localised, above all in a gap, or if it lies mostly on a displaced neighbour. Under 1,000 cm⁻¹ HSE06's values, which come from its forces, are now and then rough. ", "definitions": "A local mode here lies outside the perfect crystal's phonon bands (over 1% above their top, or in a gap and 2.5% clear of them), and has at least 30% of its kinetic energy on the light atoms and their neighbours. The defect's other atoms may have modes of their own, which are given apart, and only where they were calculated and lie over 2% above the bands. The point group is that of the atoms within about 3 Å of the defect, to 0.05 Å. Modes that it makes degenerate are given as one, at their mean, since the cell's shape and its k-points can split them, and can lower the point group too. Wavenumbers are harmonic unless they're called anharmonic, and are for each element's commonest isotope. Whether a mode shows in infrared absorption or Raman scattering isn't calculated. A light atom's force constants and own wavenumbers are with every other atom held, along its three principal axes, and aren't lines of a spectrum. Its quartiles are those of the wavenumbers among which its kinetic energy along that axis is shared once all atoms move. Inside the host's bands these are rough, since they rest mostly on the perfect crystal's force constants, and are no sharp lines. A small v is a vacancy.", "notes": ["In the search this charge was stable over less than 0.15 eV of Fermi levels in HSE06, so it may not occur in equilibrium.", "PBEsol has no values, as by our test it relaxed to another structure, or put the unpaired electrons elsewhere."], "structure_in_r²SCAN": {"shape": "One Mg lies on a 6-fold site of Ti, with 5 O at 1.96 to 2.08 Å. One N lies 0.65 Å from a 3-fold site of O, with 1 O at 1.37 Å and 2 Ti at 1.95 to 2.04 Å. Those two atoms are 2.63 Å apart. Of the host's other atoms, these have drawn apart: Ti–O from 1.93 to 2.58 Å.", "point_group": "C1", "atoms_Å": {"N#1": "0.000 0.000 0.000", "O#2": "-0.044 -0.998 -0.941", "Ti#3": "-0.025 -1.638 1.063", "Ti#4": "-0.063 0.829 -1.858", "Mg#5": "-0.047 2.506 0.784"}, "largest_force_left_eV/Å": 0.008}, "electrons_in_r²SCAN": {"net_spin_μB": 1, "moments_in_the_atoms'_spheres_μB": {"N#1": 0.52, "O#2": 0.25}, "least_gap_within_one_spin_at_the_k_point_eV": 2.36, "energies_of_other_net_spins_above_it_unrelaxed_eV": {"3 μB": 2.99}}, "top_of_the_host's_phonon_bands_in_r²SCAN": "886 cm⁻¹, from the force constants of a perfect cell of 162 sites. Those lack the long-range field of the longest longitudinal optical waves, which may lie higher, or in a gap. Without that field a gap among the optical bands can also close, and a mode in it then isn't listed.", "local_modes": [{"r²SCAN_wavenumber_cm⁻¹": 1042, "degeneracy": 1, "lies": "18% above the host's phonon bands", "motion": "It mainly stretches O#2–N#1.", "shares_of_its_kinetic_energy": {"O#2": 0.5, "N#1": 0.49}, "moves_for_a_longest_of_1": {"N#1": "0.03 0.76 0.65", "O#2": "-0.03 -0.70 -0.63"}, "changes_of_bonds_with_those_moves": {"N#1–O#2": 1.94, "N#1–Ti#3": 0.3, "N#1–Ti#4": 0.31}, "direction_of_N#1's_move": "49° from the c axis", "isotopes_in_r²SCAN": [{"change": "¹⁵N in place of ¹⁴N at N#1", "wavenumber_cm⁻¹": 1025, "shift_cm⁻¹": -17.0}, {"change": "¹⁸O in place of ¹⁶O at O#2", "wavenumber_cm⁻¹": 1013, "shift_cm⁻¹": -29.2}], "by_method_cm⁻¹": {"r²SCAN": 1042, "HSE06": 1124, "RPBE": 1024}, "methods'_range_as_%_of_their_mean": 9.4}], "light_atoms_in_r²SCAN": [{"atom": "N#1", "neighbours_Å": {"O#2": 1.372, "Ti#3": 1.953, "Ti#4": 2.036}, "principal_axes": [{"axis": "0.03 0.86 0.51", "force_constant_eV/Å²": 28.6, "own_wavenumber_cm⁻¹": 745, "quartiles_cm⁻¹": [120, 740, 1040]}, {"axis": "-0.02 0.51 -0.86", "force_constant_eV/Å²": 22.7, "own_wavenumber_cm⁻¹": 664, "quartiles_cm⁻¹": [630, 650, 790]}, {"axis": "1.00 -0.02 -0.03", "force_constant_eV/Å²": 2.79, "own_wavenumber_cm⁻¹": 233, "quartiles_cm⁻¹": [170, 200, 270]}]}], "bonds_by_method_Å": {"N#1–O#2": {"r²SCAN": 1.372, "HSE06": 1.353, "RPBE": 1.38}}, "host_crystal": {"primitive_cell_Å": ["-3.7775 0.0000 0.0000", "0.0000 -3.7775 0.0000", "1.8888 1.8888 4.7904"], "supercell_matrices": {"72 sites": [[-1, -1, -2], [-2, 2, 0], [3, 1, 1]]}}, "run_times": ["r²SCAN relaxation, force constants and local modes, in VASP, in the small cell (72 atoms): 7,498 s on 16 vCPUs (AMD EPYC).", "HSE06 relaxation and displacements, in VASP, in the small cell (72 atoms): 13,751 s on 32 vCPUs (AMD EPYC).", "PBEsol relaxation and displacements, in VASP, in the small cell (72 atoms): 2,547 s on 16 vCPUs (Intel Xeon).", "RPBE relaxation and displacements, in VASP, in the small cell (72 atoms): 1,914 s on 16 vCPUs (Intel Xeon).", "r²SCAN single point at another spin, in VASP, in the small cell (72 atoms): 253 s on 16 vCPUs (AMD EPYC)."]}